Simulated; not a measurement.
{"formula": "La7Ni2Te2", "space_group": "Imm2", "property": "Bader charges", "method": {"name": "r²SCAN, with Bader's analysis of the density", "program": "our DFT code", "known_error": "In our tests on over 100 crystals, our DFT code's and VASP's mean charges of an element differed by 0.01 e in the median, and by about 0.3 e at most, in perchlorates, where our DFT code's match a calculation with all the electrons."}, "notes": ["Sites are numbered by element in the order of the structure's list, and are given only where an element's atoms differ by 0.05 e or more.", "A Bader charge is not an oxidation state: in a salt it's usually smaller, and in an alloy it also counts how the atoms share the space.", "Our own script averages the atoms' charges, and gives any maximum of the density on a bond between two like atoms of a non-metal or metalloid to those atoms.", "Electrons between the atoms, as in an electride, count as an atom's unless the density has a maximum there.", "The values leave out spin–orbit coupling.", "The remaining notes are on the crystal's structure and ground state.", "r²SCAN can give a metal moments that are too large, or that the real one lacks, and can choose the wrong order."], "values": {"mean_charges_e": {"La": 0.92, "Ni": -1.79, "Te": -1.43}, "charges_of_unlike_sites_e": {"La1": 0.8, "La2": 1.16, "La3": 0.66, "La4": 1.01}, "mean_basin_volumes_Å3": {"La": 29.1, "Ni": 28.4, "Te": 40.7}}, "structure": {"cell": {"a": 4.052, "b": 16.582, "c": 10.178}, "sites": [["La", "2a", 0, 0, 0], ["La", "4d", 0, 0.131, 0.4156], ["La", "4d", 0, 0.3143, 0.607], ["La", "4d", 0, 0.3506, 0.2628], ["Ni", "4d", 0, 0.2399, 0.9283], ["Te", "2a", 0, 0, 0.6691], ["Te", "2b", 0, 0.5, 0.7588]], "relaxed_in": "r²SCAN", "starting_structure": "a guess, made by putting other elements into another crystal's structure, and relaxing or resizing it with learned potentials"}, "ground_state": {"method": "r²SCAN", "program": "our DFT code", "energy_above_hull_meV_per_atom": 59, "magnetic_order": "ferrimagnetic", "kind_of_order_is_decided_in_this_method": false}, "run_times": {"this_property": ["Our DFT code, r²SCAN single point with Bader charges, 2 runs (11 atoms, 288 k-points, spin-polarised): 6.9 to 9.3 min each on 16 vCPUs (AMD EPYC)."]}}